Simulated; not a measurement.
{"formula": "Tl2TiW3O12", "space_group": "C2", "property": "orbital make-up of the electronic states", "method": {"name": "r²SCAN, with Löwdin's projections of the states", "program": "our DFT code", "known_error": "In our tests on 61 crystals, our DFT code and VASP agreed within 0.05 eV on a centre and 1 point on a share nine times in ten, but another choice of orbitals often changes a share by 10 to 60% of itself, and typically moves a centre by 0.1 eV, or by 0.3 for an early metal's d and 0.7 for a metal's p."}, "notes": ["Our DFT code projects the states on free atoms' orbitals, made orthogonal by Löwdin's method, and our own script averages over energy, so counts and shares are approximate.", "A shell's centre is the mean energy of the middle 80% of its filled states, over all its element's atoms, and its marks are the means around their 10% and 90% points. Its count includes its share of the bonds, so a formally empty shell has one too.", "What a shell has below the lowest energy that is counted, as in the 2s bands of N, O and F, is left out, so its count can be short.", "Energies are from the valence-band top, and states are counted down to −12 eV, or −17 for Tl 6s. A shell may have gaps between its marks, so its centre is a mean and needn't be a level. Weight in a distant band can pull a mark far out, and the centre too.", "The shares of the highest filled and the lowest empty state are means over any states that are degenerate with them. Those within 0.3 eV can differ, since a flatter band nearby can outweigh that state.", "The rest of the states lies in shells that aren't named, such as most elements' outer s, or in no orbital, as between the atoms. Most metals' empty p shells aren't projected on, so their neighbours' counts and shares take in part of that weight.", "These states are calculated without spin–orbit coupling, which would split Tl 6p and W 5d.", "The remaining notes are on the crystal's structure and ground state.", "In a wide-gap oxide of Ti, V, Nb, Ta, Mo or W, the gap in r²SCAN is typically 0 to 15% below the measured edge of absorption, by our tests."], "structure": {"cell": {"a": 12.247, "b": 7.465, "c": 7.182, "beta": 123.75}, "sites": [["Tl", "4c", 0.1342, 0, 0.3674], ["Ti", "2a", 0, 0.6143, 0], ["W", "2b", 0, 0.5747, 0.5], ["W", "4c", 0.2489, 0.3259, 0.0173], ["O", "4c", 0.0597, 0.6215, 0.3148], ["O", "4c", 0.1266, 0.4339, 0.055], ["O", "4c", 0.1272, 0.4196, 0.6877], ["O", "4c", 0.1278, 0.8021, 0.0597], ["O", "4c", 0.1301, 0.7874, 0.6862], ["O", "4c", 0.1824, 0.1059, 0.9407]], "relaxed_in": "r²SCAN", "starting_structure": "a guess, made by putting other elements into another crystal's structure, and relaxing or resizing it with learned potentials"}, "values": {"filled_shells": {"Tl 6s": {"electrons_per_atom": 1.9, "centre_eV": -2.29, "lower_mark_eV": -4.6, "upper_mark_eV": -0.3}, "Tl 6p": {"electrons_per_atom": 0.4, "centre_eV": -2.27, "lower_mark_eV": -4.9, "upper_mark_eV": -0.4}, "Ti 3d": {"electrons_per_atom": 1.9, "centre_eV": -2.93, "lower_mark_eV": -5.0, "upper_mark_eV": -1.0}, "W 5d": {"electrons_per_atom": 3.1, "centre_eV": -4.09, "lower_mark_eV": -5.6, "upper_mark_eV": -1.9}, "O 2p": {"electrons_per_atom": 4.8, "centre_eV": -2.33, "lower_mark_eV": -5.0, "upper_mark_eV": -0.4}}, "shares_within_0.3_eV_of_the_valence_band_top_percent": {"O 2p": 89, "Tl 6s": 7, "W 5d": 1, "Tl 6p": 1, "Ti 3d": 1, "the rest": 2}, "shares_within_0.3_eV_of_the_conduction_band_bottom_percent": {"W 5d": 47, "Ti 3d": 28, "O 2p": 19, "Tl 6p": 4, "the rest": 3}, "shares_of_the_highest_filled_state_percent": {"O 2p": 92, "Tl 6s": 5, "Tl 6p": 1, "the rest": 1}, "shares_of_the_lowest_empty_state_percent": {"W 5d": 65, "O 2p": 23, "Ti 3d": 6, "Tl 6p": 3, "the rest": 3}}, "ground_state": {"method": "r²SCAN", "program": "our DFT code", "energy_above_hull_meV_per_atom": 0, "magnetic_order": "none"}, "run_times": {"this_property": ["Our DFT code, r²SCAN single point with density of states (18 atoms, 80 k-points, 810-point k-mesh for the density of states): 54 s on 16 vCPUs (AMD EPYC)."]}}